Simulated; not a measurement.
{"title": "Ordered monolayers of R–SiMe₂(NMe₂) (R = 1H,1H,2H,2H-perfluorohexyl) on α-cristobalite SiO₂(101) with 4.9 single silanols per nm²", "method": "Plane-wave PAW DFT in VASP 6.6.1, at 0 K with no vibrations. rev-vdW-DF2 relaxed the structures, and r²SCAN+rVV10, optB88-vdW and BEEF-vdW are single points on those. The three vdW-DFs use VASP's recommended PAW datasets at 500 eV, and r²SCAN+rVV10 harder ones at 600 eV. The single points have real-space projectors, a dipole correction and on a metal a finer mesh of k-points than the relaxations. Smearing is Gaussian, of 0.15 eV on a metal and otherwise 0.03, and energies are extrapolated to none. At each density, rigid molecules with extended chains were packed from random starts, the learned potential PET-MAD-S with D3 relaxed and varied the best of those, and DFT relaxed the lowest few. The free molecule is the lowest of up to four conformers, with its chain extended.", "known_errors": "This kind of calculation missed our marks against measured monolayers, each of which was compared at its measured density, or else at the one with the lowest energy per molecule. For 33 layers the change of work function was off by 0.5 to 0.6 eV (69 to 87%, by the functional), mostly too negative, which is about as poor as guessing one value. Only 8 of those were measured from a clean face, and there rev-vdW-DF2 was off by 0.4 eV (56%). The tilts of 22 were off by 23° (109%), mostly too large. The thicknesses of 13 were off by 18%, and the densities of 18 by 19%, both mostly too small. The energies are unchecked. A second, harder search of 55 random layers found a packing over 0.1 eV lower for 3 of them, by up to 0.3 eV (16%). It moved their changes of work function, which depend strongly on the packing, by about 0.14 eV (12%) on average, and by up to 1.6 eV. Finer k-points moved 16 layers' energies by at most 0.02 eV (0.3% on average). The layer is a perfect crystal with at most three molecules in its cell, on a flat face. So small a cell can space the heads unevenly, which overstates a layer's crowding. A real layer has disordered chains, domains and pinholes, and may rebuild the face, as thiolates do on Cu, Ag and Au by binding adatoms. The search started from the stated form of the head, with acidic protons free to move, so another form may be lower. No barrier to forming the layer, or to its falling apart, was calculated. The energies leave out the entropy that a gas loses on binding, and any solvent, so they don't by themselves say which density forms. ", "face": {"name": "α-cristobalite SiO₂(101) with 4.9 single silanols per nm²", "made": "The slab was cut from the bulk crystal, with two sheets of tetrahedra. Its lowest layers are held at the bulk's places, and their cut bonds are capped with H. Its top was annealed with the learned potential PET-MAD-S 1.6, and r²SCAN+rVV10 then chose among several forms. It keeps the lattice constants of r²SCAN+rVV10, and was relaxed again in each layer's own cell."}, "molecule": {"formula": "C₁₀H₁₆F₉NSi", "smiles": "CN(C)[Si](C)(C)CCC(F)(F)C(F)(F)C(F)(F)C(F)(F)F", "R": "1H,1H,2H,2H-perfluorohexyl"}, "equation": "O–H* + R–SiMe₂(NMe₂) → O–SiMe₂R* + HNMe₂", "notation": "* marks what is on the face, and a negative energy is downhill from the clean face and the gas. A tilt is from the face's normal, and the thickness runs from the clean face's highest atom to each molecule's highest, both other than H, and is averaged over the cell's molecules. The change of work function is that of the vacuum level over the face, against that under the slab. It leaves out band bending.", "layers": [{"molecules_per_nm²": 2.45, "area_per_molecule_Å²": 40.8, "molecules_in_the_cell": 2, "k_points": "2×2", "energy_of_the_equation_per_molecule_eV": {"rev-vdW-DF2": -1.11, "r²SCAN+rVV10": -1.21, "optB88-vdW": -1.48, "BEEF-vdW": -1.19}, "energy_per_area_in_rev-vdW-DF2_eV_per_nm²": -2.7, "change_of_work_function_eV": {"rev-vdW-DF2": 0.17, "r²SCAN+rVV10": 0.19, "optB88-vdW": 0.17, "BEEF-vdW": 0.18}, "tilt_of_each_tail_degrees": [41, 35], "thickness_Å": 8.1, "gauche_bonds_within_the_cell's_tails": 0, "each_molecule's_bonds_to_the_face_Å": ["Si–O 1.69", "Si–O 1.68"], "packings_relaxed_with_the_potential": 80, "DFT's_other_packings_above_it_eV_per_molecule": [0.04, 0.11]}], "structure_of_one_layer": {"molecules_per_nm²": 2.45, "cell_Å": [[7.455, -6.346, 0.0], [5.402, 6.346, 0.0], [0.0, 0.0, 42.0]], "atoms_Å": ["O 9.59 -2.07 2.33 held", "Si 10.32 -0.63 2.35 held", "H 10.81 -0.36 1.00 held", "O 9.27 0.52 2.77 held", "Si 5.98 -2.88 2.84 held", "H 5.46 -2.99 1.47 held", "O 7.45 -3.53 2.90 held", "O 6.11 -1.33 3.29 held", "Si 8.96 -3.16 3.35 held", "O 11.53 -0.60 3.41 held", "Si 9.11 1.72 3.88", "O 5.02 -3.67 3.89", "O 8.95 -2.51 4.84", "O 8.95 1.13 5.39", "O 7.57 -4.22 6.31", "Si 8.32 -2.77 6.32", "O 7.30 -1.58 6.72", "Si 9.45 1.34 6.93", "O 10.91 0.67 7.18", "O 4.20 -3.44 7.34", "Si 7.08 -5.32 7.42", "O 9.53 -2.74 7.42", "Si 7.12 -0.45 7.89", "O 8.37 0.61 7.89", "O 7.32 -4.77 8.94", "H 8.26 -4.60 9.19", "O 7.02 -1.10 9.37", "O 5.86 1.10 2.33 held", "Si 6.59 2.54 2.35 held", "H 7.08 2.81 1.00 held", "O 5.54 3.69 2.77 held", "Si 2.25 0.29 2.84 held", "H 1.73 0.18 1.47 held", "O 3.73 -0.36 2.90 held", "O 2.38 1.84 3.29 held", "Si 5.23 0.02 3.35 held", "O 7.81 2.58 3.41 held", "Si 5.37 4.88 3.86", "O 1.29 -0.50 3.90", "O 5.29 0.64 4.86", "O 5.11 4.25 5.34", "O 3.83 -1.06 6.24", "Si 4.63 0.36 6.32", "O 3.59 1.56 6.66", "Si 5.70 4.43 6.84", "O 7.17 3.74 6.96", "O 0.47 -0.35 7.21", "Si 3.27 -2.10 7.35", "O 5.75 0.36 7.51", "Si 3.37 2.71 7.79", "O 4.69 3.67 7.88", "O 3.28 -1.35 8.79", "O 2.98 2.07 9.26", "H 3.57 1.39 9.64", "Si 7.89 -1.13 10.82", "C 7.27 0.29 11.88", "C 9.73 -0.94 10.53", "C 7.56 -2.79 11.68", "C 6.66 -2.66 12.91", "C 6.38 -3.98 13.61", "F 5.87 -4.92 12.73", "F 7.55 -4.51 14.12", "C 5.35 -3.82 14.77", "F 5.91 -2.99 15.71", "F 4.23 -3.20 14.27", "C 4.87 -5.12 15.48", "F 4.13 -5.86 14.59", "F 5.96 -5.85 15.87", "C 3.97 -4.92 16.74", "F 3.56 -6.13 17.18", "F 4.65 -4.31 17.74", "F 2.88 -4.18 16.43", "H 6.36 0.06 12.44", "H 7.06 1.17 11.26", "H 8.04 0.58 12.61", "H 10.17 -1.82 10.04", "H 9.99 -0.04 9.95", "H 10.19 -0.85 11.53", "H 7.11 -3.48 10.95", "H 8.54 -3.22 11.97", "H 5.68 -2.23 12.63", "H 7.10 -1.99 13.67", "Si 2.95 -1.71 10.40", "C 3.69 -0.34 11.44", "C 3.75 -3.36 10.70", "C 1.07 -1.58 10.53", "C 0.41 -1.35 11.91", "C 0.22 -2.64 12.67", "F -0.44 -3.58 11.89", "F 1.45 -3.18 13.00", "C -0.59 -2.50 13.99", "F 0.19 -1.84 14.90", "F -1.70 -1.73 13.74", "C -1.10 -3.84 14.61", "F -2.17 -4.28 13.89", "F -0.12 -4.79 14.56", "C -1.56 -3.74 16.10", "F -2.19 -4.89 16.45", "F -0.50 -3.57 16.93", "F -2.42 -2.71 16.27", "H 3.06 0.56 11.47", "H 4.69 -0.05 11.06", "H 3.83 -0.66 12.49", "H 3.29 -4.14 10.07", "H 4.82 -3.30 10.41", "H 3.69 -3.69 11.75", "H 0.83 -0.70 9.91", "H 0.58 -2.43 10.02", "H -0.57 -0.89 11.77", "H 1.00 -0.67 12.55"]}, "run_times": ["rev-vdW-DF2 relaxation of a molecule in VASP, with the learned potential PET-MAD-S choosing the steps, 3 runs (37 atoms): 818 to 2,531 s each on 32 vCPUs (AMD EPYC).", "single points of a molecule in VASP, in rev-vdW-DF2, optB88-vdW, BEEF-vdW (37 atoms): 1,654 s on 32 vCPUs (AMD EPYC).", "single points of a molecule in VASP, in r²SCAN+rVV10 (37 atoms): 374 s on 32 vCPUs (AMD EPYC).", "rev-vdW-DF2 relaxation of a molecule in VASP, with the learned potential PET-MAD-S choosing the steps (10 atoms): 458 s on 8 vCPUs (AMD EPYC).", "single points of a molecule in VASP, in rev-vdW-DF2, optB88-vdW, BEEF-vdW (10 atoms): 708 s on 8 vCPUs (AMD EPYC).", "single points of a molecule in VASP, in r²SCAN+rVV10 (10 atoms): 599 s on 8 vCPUs (AMD EPYC).", "search over packings with the learned potential PET-MAD-S and D3 (110 atoms): 1,003 s on 32 vCPUs (Intel Xeon).", "rev-vdW-DF2 relaxation in VASP, with the learned potential PET-MAD-S choosing the steps, 6 runs (56 to 110 atoms): 599 to 1,420 s each on 32 vCPUs (AMD EPYC, Intel Xeon).", "single points in VASP, in rev-vdW-DF2, optB88-vdW, BEEF-vdW, 2 runs (56 to 110 atoms): 983 to 1,000 s each on 32 vCPUs (AMD EPYC).", "single points in VASP, in r²SCAN+rVV10, 2 runs (56 to 110 atoms): 595 to 1,514 s each on 32 vCPUs (AMD EPYC).", "single points in VASP, in rev-vdW-DF2, with spin (110 atoms): 552 s on 32 vCPUs (AMD EPYC)."]}